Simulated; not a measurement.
{"formula": "LaIrB", "space_group": "Cmce", "property": "Bader charges", "method": {"name": "r²SCAN, with Bader's analysis of the density", "program": "our DFT code", "known_error": "In our tests on over 100 crystals, our DFT code's and VASP's mean charges of an element differed by 0.01 e in the median, and by about 0.3 e at most, in perchlorates, where our DFT code's match a calculation with all the electrons."}, "notes": ["A Bader charge is not an oxidation state: in a salt it's usually smaller, and in an alloy it also counts how the atoms share the space.", "Our own script averages the atoms' charges, and gives any maximum of the density on a bond between two like atoms of a non-metal or metalloid to those atoms.", "Electrons between the atoms, as in an electride, count as an atom's unless the density has a maximum there.", "The values leave out spin–orbit coupling."], "structure": {"cell": {"a": 9.059, "b": 7.127, "c": 7.095}, "sites": [["La", "8d", 0.1806, 0, 0], ["Ir", "8f", 0, 0.1351, 0.3614], ["B", "8f", 0, 0.1617, 0.6583]], "relaxed_in": "r²SCAN", "starting_structure": "a guess, made by putting other elements into another crystal's structure, and relaxing or resizing it with learned potentials"}, "values": {"mean_charges_e": {"La": 1.53, "Ir": -1.36, "B": -0.17}, "mean_basin_volumes_Å3": {"La": 21.9, "Ir": 24.6, "B": 10.7}}, "ground_state": {"method": "r²SCAN", "program": "our DFT code", "energy_above_hull_meV_per_atom": 25, "magnetic_order": "none"}, "run_times": {"this_property": ["Our DFT code, r²SCAN single point with Bader charges (12 atoms, 392 k-points): 17 s on 16 vCPUs (AMD EPYC)."]}}